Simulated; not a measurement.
{"material": "P-6m2 LiPd(10-11) on R3c LiTaO₃(11-20)", "family": "metals on semiconductors and insulators", "design": {"substrate": "LiTaO3", "film": "LiPd", "fit": 1}, "method": "One abrupt interface between two stoichiometric slabs in vacuum, at 0 K, with the film strained to the substrate. Indices are on the axes of each space group's standard setting. Each crystal was relaxed beforehand in r²SCAN+rVV10 in VASP. The learned potential PET-MAD ranked its faces and endings, and with D3 chose the arrangement, and but for magnetic metals and some other magnets set the film's thinning and inner displacements and each slab's far face, which DFT holds as they are. r²SCAN+rVV10 in our DFT code (PAW, 480 eV, dipole correction) relaxed up to 6 Å on each side of the interface, and the same atoms of each slab alone, for up to three pairs of endings. The values are those of the pair with the highest work of separation less the cost of its two cuts, which is the potential's less what the bare slabs gain in DFT. Band edges are those of the unstrained bulk crystals in HSE06, plus any spin–orbit shift from r²SCAN in VASP, lined up by the atoms' potentials in each slab's middle, and followed to the interface along any field there.", "check_against_measurements": {"summary": "The barriers were compared with published measurements on 249 pairs, whatever face was measured and with a pair's two barriers related by its measured gap, and were 0.45 eV off for electrons and 0.53 for holes (root mean square), with the largest misses on wide gaps. Their differences between two substrates under one metal beat predicting none, though for electrons only narrowly without the gaps of over 5 eV, but those between two metals on one substrate didn't: they were 0.44 eV off against 0.38, though 70% of those measured at 0.2 eV or more had the right sign. The works were compared with those of 62 pairs, mostly from liquid drops on ceramics or glass and then raised by 28% (the median by which the solid metals' calculated surface energies exceed their liquids' measured surface tensions), and were 0.76 J/m² too high on average, most of all on nitrides, SiC and diamond, and their differences were worse than predicting none (1.04 against 0.54 J/m²). The dipole is unchecked. Where two metals' barriers were calculated to differ by 0.65 eV or more, the measured difference was typically a third of that, so a ranking of metals is the calculation's, and may not hold in real contacts. The 25 electron barriers that were calculated at 0.6 eV or less, with 1.5 eV or more for holes, were 0.5 eV too low on average. About a fifth of the library was added after this comparison: most of its magnets, ordered alloys and semimetals, every crystal of over 24 atoms, and those with Pr, Nd or a noble gas. Eleven electron barriers with those metals, seven of them Cr's, were then 0.77 eV off, or 0.43 without Cr on BN, which was 2.2 eV too low. Three more were stopped unfinished.", "properties": {"electron barrier": {"bar": "missed, with an error in a change of substrate of 0.63 eV, against a bar of 0.40 and 1.31 for predicting no change", "least_change_taken_as_resolved": "0.65 eV"}, "hole barrier": {"bar": "missed, with an error in a change of substrate of 0.80 eV, against a bar of 0.40 and 1.71 for predicting no change", "least_change_taken_as_resolved": "0.8 eV"}}, "failed": {"a barrier's change between two metals on one substrate": "an error of 0.44 eV, against a bar of 0.40 and 0.38 for predicting no change", "work of separation": "an error in a change of 1.04 J/m², against a bar of 0.45 and 0.54 for predicting no change"}}, "known_limit": "Against measurements of liquid metals on crystals with a gap, this method's works of separation did worse than predicting no change. They are those of ideal, clean faces, and can be many times the measured ones, above all on diamond, SiC and nitrides. Our DFT code often warns that a k-mesh, which is shifted off Γ, lacks the crystal's symmetry. For 107 bulk crystals with that warning, the HSE06 gaps were within 0.1 eV of VASP's. Its effect on the slabs is untested.", "warnings": ["Nothing tests how far the two crystals would react in time, or whether this interface could be grown. Other faces, endings or oxygen contents can give very different values."], "caution": "Some of these results are doubtful; see the notes after them.", "substrate": {"formula": "LiTaO3", "space_group": "R3c", "lattice_lengths_A": [5.113, 5.113, 13.757], "face": "(11-20)", "cells_in_the_ending": 1, "outer_planes_before_relaxing": "O₂, O at 0.3 Å, Li₂Ta₂ at 1.0 Å, O₂ at 1.8 Å", "on_the_relaxed_bare_face": "each element's outermost atom lies at a depth of 0.0 Å for O, 0.7 Å for Li and 0.9 Å for Ta", "hse06_gap_eV": 5.24, "r2scan_rvv10_gap_without_spin_orbit_coupling_eV": 4.32, "spin_orbit_coupling_included": true, "bare_ionisation_energy_eV": 8.36, "bare_electron_affinity_eV": 3.12}, "film": {"formula": "LiPd", "space_group": "P-6m2", "lattice_lengths_A": [2.76, 2.76, 4.127], "face": "(10-11)", "cells_in_the_ending": 1, "outer_planes_before_relaxing": "Li, Pd at 0.3 Å, Li at 2.1 Å, Pd at 2.4 Å", "on_the_relaxed_bare_face": "each element's outermost atom lies at a depth of 0.0 Å for Li and 0.6 Å for Pd", "note": "The lattice lengths are the unstrained crystal's, and the bare levels the strained film's.", "bare_work_function_eV": 3.71}, "fit": "6 cells of LiPd(10-11) on 2 of LiTaO₃(11-20), with [1-210] along [1-10-1], in 81.2 Å² and 232 atoms; the film is strained by +4.1% and −1.2% in the plane and −1.1% along its normal", "values": {"electron_barrier_eV": 1.0, "hole_barrier_eV": 4.24, "work_of_separation_J_per_m2": 1.34, "shortest_distance_across_A": 1.82, "interface_dipole_eV": -0.4}, "standard_errors": {}, "definitions": {"electron_barrier_eV": "The substrate's conduction edge less the Fermi level.", "hole_barrier_eV": "The Fermi level less the substrate's valence edge.", "work_of_separation_J_per_m2": "The energy to part the interface into two relaxed slabs, with the film still strained.", "shortest_distance_across_A": "The shortest distance between an atom of the substrate and one of the film.", "interface_dipole_eV": "How far joining raises the film's levels against the substrate's, from where a common vacuum level puts them."}, "search": ["the learned potential PET-MAD, with D3's dispersion, relaxed 32 placings of 2 pairs of endings, and has a work of separation of 1.64 J/m² for this one", "LiTaO₃ ends, before relaxing and in one cell of its face, in O₂, O at 0.3 Å, Li₂Ta₂ at 1.0 Å, O₂ at 1.8 Å", "LiPd ends, before relaxing and in one cell of its face, in Li, Pd at 0.3 Å, Li at 2.1 Å, Pd at 2.4 Å"], "other_endings": ["in the same DFT with LiTaO₃ ending in O, O at 0.7 Å, O at 1.0 Å, Li₂Ta₂ at 1.6 Å (the cut goes through a plane of O₃, and leaves it partly filled, with O), which ranks 0.12 J/m² behind: electron barrier 0.56 eV, hole barrier 4.69 eV, dipole −0.66 eV and work of separation 1.20 J/m², with a bare ionisation energy of 9.06 eV for LiTaO₃ and Li–O nearest across (its joined cell's furthest atom, of O, moved 1.45 Å; less sure, for a rearranged joined cell)"], "bonding": "shortest distance across 1.82 Å (Li–O, the film's atom first); contacts within 1.17 times their covalent radii and 0.7 Å of both atoms' shortest: Li–O 9.9 per nm² at 1.82–2.10 Å, Pd–O 2.5 per nm² at 2.19–2.24 Å, Li–Li 2.5 per nm² at 2.43–2.60 Å, Pd–Ta 3.7 per nm² at 2.70–2.79 Å, Pd–Li 4.9 per nm² at 2.83–3.01 Å", "structure": {"cell_A": [[5.454, 0.0, 0.0], [1.321, 14.892, 0.0], [0.0, 0.0, 44.8]], "symbols": "O O O Li Li Ta Ta O O O O O O Li Li Ta Ta O O O O O O Li Li Ta Ta O O O O O O Li Li Ta Ta O O O O O O Li Li Ta Ta O O O O O O Li Li Ta Ta O O O O O O Li Li Ta Ta O O O O O O Li Li Ta Ta O O O O O O Li Li Ta Ta O O O O O O Li Li Ta Ta O O O O O O Li Li Ta Ta O O O O O O Li Li Ta Ta O O O O O O Li Li Ta Ta O O O O O O Li Li Ta Ta O O O O O O Li Li Ta Ta O O O O O O Li Li Ta Ta O O O Pd Li Pd Li Pd Li Pd Li Pd Li Pd Li Pd Li Pd Li Pd Li Pd Li Pd Li Pd Li Pd Li Pd Li Pd Li Pd Li Pd Li Pd Li Pd Li Pd Li Pd Li Pd Li Pd Li Pd Li Pd Li Pd Li Pd Li Pd Li Pd Li Pd Li Pd Li Pd Li Pd Li Pd Li Pd Li Pd Li", "substrate_atoms": 160, "positions_from_the_learned_potential_A": [[1.46, 1.0, 6.64], [3.68, 5.32, 6.75], [5.58, 3.39, 6.88], [2.63, 3.69, 7.35], [3.95, 14.62, 7.33], [5.25, 5.17, 7.66], [5.5, 1.57, 7.56], [5.44, 7.13, 7.7], [3.5, 2.04, 8.41], [1.66, 4.83, 8.59], [4.47, 4.71, 9.29], [0.75, 1.89, 9.25], [2.9, 7.15, 9.46], [0.18, 0.11, 10.27], [0.43, 3.65, 10.2], [2.66, 1.63, 10.04], [2.77, 5.36, 10.12], [2.5, 3.41, 10.75], [1.07, 5.75, 11.06], [4.1, 1.02, 11.09], [1.32, 1.06, 11.68], [3.78, 5.69, 11.77], [5.24, 3.43, 12.04], [3.09, 3.74, 12.69], [2.76, 0.02, 12.69], [5.59, 5.35, 12.69], [5.26, 1.63, 12.69], [5.57, 7.15, 13.34], [3.44, 1.98, 13.6], [1.66, 4.75, 13.68], [4.39, 4.75, 14.25], [0.72, 1.98, 14.34], [2.84, 7.15, 14.59], [0.03, 0.02, 15.25], [0.36, 3.74, 15.25], [2.53, 1.63, 15.25], [2.86, 5.35, 15.25], [2.51, 3.43, 15.9], [1.05, 5.71, 16.15], [4.06, 1.03, 16.24], [1.33, 1.03, 16.81], [3.77, 5.71, 16.89], [5.24, 3.43, 17.15], [3.09, 3.74, 17.8], [2.76, 0.02, 17.8], [5.59, 5.35, 17.8], [5.26, 1.63, 17.8], [5.57, 7.15, 18.46], [3.44, 1.98, 18.71], [1.66, 4.75, 18.8], [4.39, 4.75, 19.36], [0.72, 1.98, 19.45], [2.84, 7.15, 19.71], [0.03, 0.02, 20.36], [0.36, 3.74, 20.36], [2.53, 1.63, 20.36], [2.86, 5.35, 20.36], [2.51, 3.43, 21.01], [1.04, 5.74, 21.32], [4.05, 1.06, 21.42], [1.36, 1.03, 21.95], [3.76, 5.69, 22.02], [5.26, 3.43, 22.36], [3.06, 3.78, 22.96], [2.81, 0.08, 22.89], [5.54, 5.37, 22.92], [5.32, 1.62, 22.96], [5.48, 7.18, 23.62], [3.53, 2.02, 23.92], [1.61, 4.75, 23.95], [4.3, 4.91, 24.54], [0.79, 1.91, 24.66], [2.72, 7.18, 24.93], [0.18, 0.06, 25.38], [5.72, 3.76, 25.17], [2.7, 1.51, 25.53], [2.68, 5.36, 25.62], [2.76, 3.37, 26.21], [0.9, 5.23, 26.36], [4.11, 0.6, 26.36], [2.12, 8.45, 6.64], [4.34, 12.76, 6.75], [6.24, 10.84, 6.88], [3.29, 11.14, 7.35], [3.29, 7.17, 7.33], [5.91, 12.62, 7.66], [6.16, 9.02, 7.56], [6.1, 14.58, 7.7], [4.16, 9.49, 8.41], [2.32, 12.28, 8.59], [5.13, 12.16, 9.29], [1.41, 9.33, 9.25], [3.56, 14.6, 9.46], [0.84, 7.55, 10.27], [1.09, 11.09, 10.2], [3.32, 9.08, 10.04], [3.43, 12.81, 10.12], [3.16, 10.85, 10.75], [1.73, 13.2, 11.06], [4.76, 8.46, 11.09], [1.98, 8.5, 11.68], [4.44, 13.13, 11.77], [5.9, 10.88, 12.04], [3.75, 11.19, 12.69], [3.42, 7.47, 12.69], [6.25, 12.8, 12.69], [5.92, 9.07, 12.69], [6.23, 14.6, 13.34], [4.1, 9.43, 13.6], [2.32, 12.2, 13.68], [5.05, 12.2, 14.25], [1.38, 9.43, 14.34], [3.5, 14.6, 14.59], [0.69, 7.47, 15.25], [1.02, 11.19, 15.25], [3.19, 9.07, 15.25], [3.52, 12.8, 15.25], [3.17, 10.88, 15.9], [1.71, 13.15, 16.15], [4.72, 8.48, 16.24], [1.99, 8.48, 16.81], [4.43, 13.15, 16.89], [5.9, 10.88, 17.15], [3.75, 11.19, 17.8], [3.42, 7.47, 17.8], [6.25, 12.8, 17.8], [5.92, 9.07, 17.8], [6.23, 14.6, 18.46], [4.1, 9.43, 18.71], [2.32, 12.2, 18.8], [5.05, 12.2, 19.36], [1.38, 9.43, 19.45], [3.5, 14.6, 19.71], [0.69, 7.47, 20.36], [1.02, 11.19, 20.36], [3.19, 9.07, 20.36], [3.52, 12.8, 20.36], [3.17, 10.88, 21.01], [1.7, 13.14, 21.3], [4.72, 8.49, 21.38], [2.01, 8.47, 21.98], [4.42, 13.14, 22.05], [5.88, 10.86, 22.33], [3.8, 11.15, 22.76], [3.38, 7.36, 22.9], [6.17, 12.81, 22.9], [5.93, 9.03, 22.93], [6.27, 14.59, 23.57], [4.04, 9.49, 23.73], [2.4, 12.16, 23.78], [5.17, 12.27, 24.64], [1.23, 9.44, 24.67], [3.54, 14.58, 24.76], [5.29, 6.82, 25.63], [6.33, 11.14, 25.69], [3.13, 9.11, 25.26], [3.36, 12.72, 25.27], [3.0, 10.87, 26.05], [2.01, 13.34, 26.44], [4.42, 8.55, 26.5], [2.13, 12.92, 38.16], [2.14, 10.29, 38.15], [6.22, 11.59, 36.21], [6.24, 8.97, 35.96], [2.14, 10.31, 34.19], [6.22, 12.59, 33.91], [6.23, 8.98, 32.18], [2.1, 11.29, 31.89], [6.21, 12.64, 30.12], [6.23, 9.95, 29.92], [2.04, 11.19, 28.24], [2.89, 13.66, 28.02], [0.78, 7.96, 38.16], [0.79, 5.32, 38.15], [4.87, 6.62, 36.21], [4.89, 4.01, 35.96], [0.79, 5.35, 34.19], [4.87, 7.62, 33.91], [4.88, 4.05, 32.19], [0.81, 6.33, 31.83], [4.89, 7.7, 30.08], [4.95, 4.97, 29.82], [0.85, 6.35, 28.19], [5.85, 8.85, 27.62], [4.88, 2.99, 38.16], [4.89, 0.36, 38.15], [3.52, 1.66, 36.21], [4.86, 13.93, 35.96], [4.89, 0.38, 34.19], [3.52, 2.66, 33.91], [4.86, 13.98, 32.19], [4.86, 1.38, 31.88], [3.51, 2.74, 30.2], [4.83, 14.85, 29.83], [4.93, 1.44, 28.23], [3.84, 3.6, 27.75], [4.85, 12.92, 38.16], [4.86, 10.29, 38.15], [3.49, 11.59, 36.21], [3.51, 8.97, 35.96], [4.86, 10.31, 34.19], [3.49, 12.59, 33.91], [3.51, 8.97, 32.17], [4.88, 11.32, 31.91], [3.47, 12.67, 30.23], [3.52, 10.11, 30.0], [4.77, 11.51, 28.17], [5.88, 13.82, 27.31], [3.5, 7.96, 38.16], [3.52, 5.32, 38.15], [2.15, 6.62, 36.21], [2.16, 4.01, 35.96], [3.51, 5.35, 34.19], [2.15, 7.62, 33.91], [2.14, 4.04, 32.19], [3.54, 6.33, 31.84], [2.16, 7.7, 30.1], [2.24, 5.0, 29.85], [3.57, 6.17, 28.01], [3.39, 8.67, 28.09], [2.15, 2.99, 38.16], [2.17, 0.36, 38.15], [0.8, 1.66, 36.21], [2.13, 13.93, 35.96], [2.17, 0.38, 34.19], [0.8, 2.66, 33.91], [2.12, 13.95, 32.21], [2.15, 1.36, 31.86], [0.77, 2.75, 30.14], [0.71, 0.09, 29.98], [2.14, 1.38, 28.26], [1.29, 3.77, 27.58]], "relaxed_positions_A": [[1.46, 1.0, 6.64], [3.68, 5.32, 6.75], [5.58, 3.39, 6.88], [2.63, 3.69, 7.35], [3.95, 14.62, 7.33], [5.25, 5.17, 7.66], [5.5, 1.57, 7.56], [5.44, 7.13, 7.7], [3.5, 2.04, 8.41], [1.66, 4.83, 8.59], [4.47, 4.71, 9.29], [0.75, 1.89, 9.25], [2.9, 7.15, 9.46], [0.18, 0.11, 10.27], [0.43, 3.65, 10.2], [2.66, 1.63, 10.04], [2.77, 5.36, 10.12], [2.5, 3.41, 10.75], [1.07, 5.75, 11.06], [4.1, 1.02, 11.09], [1.32, 1.06, 11.68], [3.78, 5.69, 11.77], [5.24, 3.43, 12.04], [3.09, 3.74, 12.69], [2.76, 0.02, 12.69], [5.59, 5.35, 12.69], [5.26, 1.63, 12.69], [5.57, 7.15, 13.34], [3.44, 1.98, 13.6], [1.66, 4.75, 13.68], [4.39, 4.75, 14.25], [0.72, 1.98, 14.34], [2.84, 7.15, 14.59], [0.03, 0.02, 15.25], [0.36, 3.74, 15.25], [2.53, 1.63, 15.25], [2.86, 5.35, 15.25], [2.51, 3.43, 15.9], [1.05, 5.71, 16.15], [4.06, 1.03, 16.24], [1.33, 1.03, 16.81], [3.77, 5.71, 16.89], [5.24, 3.43, 17.15], [3.09, 3.74, 17.8], [2.76, 0.02, 17.8], [5.59, 5.35, 17.8], [5.26, 1.63, 17.8], [5.57, 7.15, 18.46], [3.44, 1.98, 18.71], [1.66, 4.75, 18.8], [4.39, 4.75, 19.36], [0.72, 1.98, 19.45], [2.84, 7.15, 19.71], [0.03, 0.02, 20.36], [0.36, 3.74, 20.36], [2.53, 1.63, 20.36], [2.86, 5.35, 20.36], [2.51, 3.43, 21.01], [1.05, 5.73, 21.28], [4.06, 1.07, 21.37], [1.36, 1.01, 21.92], [3.77, 5.68, 21.99], [5.26, 3.43, 22.3], [3.07, 3.73, 22.96], [2.81, 0.02, 22.94], [5.56, 5.34, 22.92], [5.33, 1.63, 22.95], [5.46, 7.16, 23.57], [3.55, 2.01, 23.89], [1.63, 4.73, 23.9], [4.34, 4.88, 24.51], [0.87, 1.92, 24.57], [2.77, 7.15, 24.84], [0.33, 0.07, 25.3], [5.77, 3.73, 25.18], [2.81, 1.5, 25.58], [2.69, 5.35, 25.59], [2.75, 3.41, 26.2], [0.94, 5.31, 26.31], [4.4, 0.91, 26.3], [2.12, 8.45, 6.64], [4.34, 12.76, 6.75], [6.24, 10.84, 6.88], [3.29, 11.14, 7.35], [3.29, 7.17, 7.33], [5.91, 12.62, 7.66], [6.16, 9.02, 7.56], [6.1, 14.58, 7.7], [4.16, 9.49, 8.41], [2.32, 12.28, 8.59], [5.13, 12.16, 9.29], [1.41, 9.33, 9.25], [3.56, 14.6, 9.46], [0.84, 7.55, 10.27], [1.09, 11.09, 10.2], [3.32, 9.08, 10.04], [3.43, 12.81, 10.12], [3.16, 10.85, 10.75], [1.73, 13.2, 11.06], [4.76, 8.46, 11.09], [1.98, 8.5, 11.68], [4.44, 13.13, 11.77], [5.9, 10.88, 12.04], [3.75, 11.19, 12.69], [3.42, 7.47, 12.69], [6.25, 12.8, 12.69], [5.92, 9.07, 12.69], [6.23, 14.6, 13.34], [4.1, 9.43, 13.6], [2.32, 12.2, 13.68], [5.05, 12.2, 14.25], [1.38, 9.43, 14.34], [3.5, 14.6, 14.59], [0.69, 7.47, 15.25], [1.02, 11.19, 15.25], [3.19, 9.07, 15.25], [3.52, 12.8, 15.25], [3.17, 10.88, 15.9], [1.71, 13.15, 16.15], [4.72, 8.48, 16.24], [1.99, 8.48, 16.81], [4.43, 13.15, 16.89], [5.9, 10.88, 17.15], [3.75, 11.19, 17.8], [3.42, 7.47, 17.8], [6.25, 12.8, 17.8], [5.92, 9.07, 17.8], [6.23, 14.6, 18.46], [4.1, 9.43, 18.71], [2.32, 12.2, 18.8], [5.05, 12.2, 19.36], [1.38, 9.43, 19.45], [3.5, 14.6, 19.71], [0.69, 7.47, 20.36], [1.02, 11.19, 20.36], [3.19, 9.07, 20.36], [3.52, 12.8, 20.36], [3.17, 10.88, 21.01], [1.71, 13.12, 21.28], [4.72, 8.46, 21.34], [2.0, 8.46, 21.95], [4.45, 13.14, 22.0], [5.93, 10.85, 22.28], [3.79, 11.31, 22.88], [3.39, 7.33, 22.87], [6.25, 12.78, 22.96], [5.91, 9.04, 22.89], [6.28, 14.6, 23.55], [4.03, 9.51, 23.69], [2.36, 12.21, 23.9], [5.04, 12.23, 24.49], [1.16, 9.35, 24.65], [3.67, 14.57, 25.03], [5.29, 6.84, 25.6], [6.31, 11.24, 25.57], [3.08, 9.07, 25.19], [3.42, 12.64, 25.6], [2.77, 10.79, 26.03], [1.87, 13.37, 26.39], [4.28, 8.6, 26.53], [2.11, 12.96, 38.24], [2.12, 10.32, 38.23], [6.21, 11.62, 36.29], [6.22, 9.01, 36.04], [2.12, 10.35, 34.27], [6.21, 12.63, 33.99], [6.21, 9.04, 32.25], [2.09, 11.34, 31.94], [6.16, 12.68, 30.2], [6.27, 10.01, 29.95], [1.94, 11.36, 28.24], [2.68, 13.9, 27.98], [0.76, 7.99, 38.24], [0.77, 5.36, 38.23], [4.86, 6.66, 36.29], [4.87, 4.04, 36.04], [0.77, 5.38, 34.27], [4.86, 7.66, 33.99], [4.88, 4.12, 32.26], [0.8, 6.39, 31.88], [4.86, 7.79, 30.1], [4.95, 5.04, 29.84], [0.86, 6.5, 28.21], [5.68, 9.08, 27.59], [4.87, 3.03, 38.24], [4.88, 0.4, 38.23], [3.51, 1.69, 36.29], [4.84, 13.97, 36.04], [4.88, 0.42, 34.27], [3.51, 2.7, 33.99], [4.83, 14.02, 32.24], [4.85, 1.41, 31.93], [3.53, 2.83, 30.27], [4.82, 14.84, 29.75], [4.95, 1.57, 28.31], [3.79, 3.67, 27.76], [4.84, 12.96, 38.24], [4.85, 10.32, 38.23], [3.48, 11.62, 36.29], [3.49, 9.01, 36.04], [4.85, 10.35, 34.27], [3.48, 12.63, 33.99], [3.5, 9.04, 32.21], [4.84, 11.36, 31.98], [3.41, 12.77, 30.26], [3.53, 10.24, 29.96], [4.66, 12.0, 27.98], [5.75, 14.07, 27.1], [3.49, 7.99, 38.24], [3.5, 5.36, 38.23], [2.13, 6.66, 36.29], [2.15, 4.04, 36.04], [3.5, 5.38, 34.27], [2.13, 7.66, 33.99], [2.14, 4.12, 32.25], [3.53, 6.4, 31.9], [2.15, 7.8, 30.16], [2.26, 5.1, 29.86], [3.58, 6.24, 27.98], [3.19, 8.74, 28.06], [2.14, 3.03, 38.24], [2.15, 0.4, 38.23], [0.78, 1.69, 36.29], [2.12, 13.97, 36.04], [2.15, 0.42, 34.27], [0.78, 2.7, 33.99], [2.09, 14.01, 32.3], [2.17, 1.4, 31.92], [0.8, 2.85, 30.24], [0.71, 0.16, 30.05], [2.16, 1.5, 28.29], [1.26, 3.88, 27.6]], "largest_force_eV_per_A": 0.042}, "notes_on_the_results": {"warnings": ["The joined cell has rearranged, moving an atom of Li in LiPd by 2.4 Å, and another search could end elsewhere."]}, "run_times": ["structure search with the learned potential PET-MAD and D3 (232 atoms): 624 s on 16 vCPUs (Intel Xeon).", "r²SCAN+rVV10 potentials and edges of a bulk crystal in our DFT code (10 atoms): 17 s on 16 vCPUs (Intel Xeon).", "HSE06 band edges of a bulk crystal in our DFT code (10 atoms): 10 s on 16 vCPUs (AMD EPYC).", "r²SCAN+rVV10 relaxation of a slab in our DFT code, 5 runs (72 to 232 atoms): 188 to 2,533 s each on 16 vCPUs (Intel Xeon).", "r²SCAN+rVV10 single point of a slab in our DFT code, 5 runs (72 to 232 atoms): 48 to 502 s each on 16 vCPUs (AMD EPYC, Intel Xeon)."]}